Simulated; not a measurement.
{"material": "Im-3m Ta(100) on P2₁/c GeS₂(001)", "family": "metals on semiconductors and insulators", "design": {"substrate": "GeS2", "film": "Ta", "fit": 1}, "method": "One abrupt interface between two stoichiometric slabs in vacuum, at 0 K, with the film strained to the substrate. Indices are on the axes of each space group's standard setting. Each crystal was relaxed beforehand in r²SCAN+rVV10 in VASP. The learned potential PET-MAD ranked its faces and endings, and with D3 chose the arrangement, and but for magnetic metals and some other magnets set the film's thinning and inner displacements and each slab's far face, which DFT holds as they are. r²SCAN+rVV10 in our DFT code (PAW, 480 eV, dipole correction) relaxed up to 6 Å on each side of the interface, and the same atoms of each slab alone, for up to three pairs of endings. The values are those of the pair with the highest work of separation less the cost of its two cuts, which is the potential's less what the bare slabs gain in DFT. Band edges are those of the unstrained bulk crystals in HSE06, plus any spin–orbit shift from r²SCAN in VASP, lined up by the atoms' potentials in each slab's middle, and followed to the interface along any field there.", "check_against_measurements": {"summary": "The barriers were compared with published measurements on 249 pairs, whatever face was measured and with a pair's two barriers related by its measured gap, and were 0.45 eV off for electrons and 0.53 for holes (root mean square), with the largest misses on wide gaps. Their differences between two substrates under one metal beat predicting none, though for electrons only narrowly without the gaps of over 5 eV, but those between two metals on one substrate didn't: they were 0.44 eV off against 0.38, though 70% of those measured at 0.2 eV or more had the right sign. The works were compared with those of 62 pairs, mostly from liquid drops on ceramics or glass and then raised by 28% (the median by which the solid metals' calculated surface energies exceed their liquids' measured surface tensions), and were 0.76 J/m² too high on average, most of all on nitrides, SiC and diamond, and their differences were worse than predicting none (1.04 against 0.54 J/m²). The dipole is unchecked. Where two metals' barriers were calculated to differ by 0.65 eV or more, the measured difference was typically a third of that, so a ranking of metals is the calculation's, and may not hold in real contacts. The 25 electron barriers that were calculated at 0.6 eV or less, with 1.5 eV or more for holes, were 0.5 eV too low on average. About a fifth of the library was added after this comparison: most of its magnets, ordered alloys and semimetals, every crystal of over 24 atoms, and those with Pr, Nd or a noble gas. Eleven electron barriers with those metals, seven of them Cr's, were then 0.77 eV off, or 0.43 without Cr on BN, which was 2.2 eV too low. Three more were stopped unfinished.", "properties": {"electron barrier": {"bar": "missed, with an error in a change of substrate of 0.63 eV, against a bar of 0.40 and 1.31 for predicting no change", "least_change_taken_as_resolved": "0.65 eV"}, "hole barrier": {"bar": "missed, with an error in a change of substrate of 0.80 eV, against a bar of 0.40 and 1.71 for predicting no change", "least_change_taken_as_resolved": "0.8 eV"}}, "failed": {"a barrier's change between two metals on one substrate": "an error of 0.44 eV, against a bar of 0.40 and 0.38 for predicting no change", "work of separation": "an error in a change of 1.04 J/m², against a bar of 0.45 and 0.54 for predicting no change"}}, "known_limit": "Against measurements of liquid metals on crystals with a gap, this method's works of separation did worse than predicting no change. They are those of ideal, clean faces, and can be many times the measured ones, above all on diamond, SiC and nitrides.", "warnings": ["Only those faces of GeS₂ that have small cells were tried, so it may have one of lower energy.", "Nothing tests how far the two crystals would react in time, or whether this interface could be grown. Other faces, endings or oxygen contents can give very different values."], "caution": "Some of these results are doubtful; see the notes after them.", "substrate": {"formula": "GeS2", "space_group": "P2_1/c", "lattice_lengths_A": [6.717, 16.117, 11.461], "face": "(001)", "cells_in_the_ending": 1, "outer_planes_before_relaxing": "S₅, S at 0.5 Å, Ge₄S₂ at 1.3 Å, Ge₄S₂ at 2.2 Å", "on_the_relaxed_bare_face": "each element's outermost atom lies at a depth of 0.0 Å for S and 1.3 Å for Ge", "hse06_gap_eV": 3.46, "r2scan_rvv10_gap_without_spin_orbit_coupling_eV": 2.72, "spin_orbit_coupling_included": true, "bare_ionisation_energy_eV": 7.13, "bare_electron_affinity_eV": 3.67}, "film": {"formula": "Ta", "space_group": "Im-3m", "lattice_lengths_A": [3.294, 3.294, 3.294], "face": "(100)", "cells_in_the_ending": 1, "outer_planes_before_relaxing": "Ta, Ta at 1.6 Å", "note": "The lattice lengths are the unstrained crystal's, and the bare levels the strained film's.", "bare_work_function_eV": 3.96}, "fit": "10 cells of Ta(100) on 1 of GeS₂(001), with [001] along [100], in 108.3 Å² and 166 atoms; the film is strained by +1.9% and −2.1% in the plane and +0.3% along its normal", "values": {"electron_barrier_eV": 2.05, "hole_barrier_eV": 1.41, "work_of_separation_J_per_m2": 3.73, "shortest_distance_across_A": 2.44, "interface_dipole_eV": -1.76}, "standard_errors": {}, "definitions": {"electron_barrier_eV": "The substrate's conduction edge less the Fermi level.", "hole_barrier_eV": "The Fermi level less the substrate's valence edge.", "work_of_separation_J_per_m2": "The energy to part the interface into two relaxed slabs, with the film still strained.", "shortest_distance_across_A": "The shortest distance between an atom of the substrate and one of the film.", "interface_dipole_eV": "How far joining raises the film's levels against the substrate's, from where a common vacuum level puts them."}, "search": ["the learned potential PET-MAD, with D3's dispersion, relaxed 32 placings, and has a work of separation of 3.83 J/m² for this one", "GeS₂ ends, before relaxing and in one cell of its face, in S₅, S at 0.5 Å, Ge₄S₂ at 1.3 Å, Ge₄S₂ at 2.2 Å"], "other_endings": [], "bonding": "shortest distance across 2.44 Å (Ta–S, the film's atom first); contacts within 1.17 times their covalent radii and 0.7 Å of both atoms' shortest: Ta–S 29.6 per nm² at 2.44–2.65 Å, Ta–Ge 5.5 per nm² at 2.66–2.94 Å", "structure": {"cell_A": [[6.717, 0.0, 0.0], [0.0, 16.117, 0.0], [0.0, 0.0, 46.08]], "symbols": "S S S S S S S Ge S Ge Ge Ge Ge Ge Ge S Ge S S S S S S S S S S S S S S Ge S Ge Ge Ge Ge Ge Ge S Ge S S S S S S S S S S S S S S Ge S Ge Ge Ge Ge Ge Ge S Ge S S S S S S S S S S S S S S Ge S Ge Ge Ge Ge Ge Ge S Ge S S S S S S S Ta Ta Ta Ta Ta Ta Ta Ta Ta Ta Ta Ta Ta Ta Ta Ta Ta Ta Ta Ta Ta Ta Ta Ta Ta Ta Ta Ta Ta Ta Ta Ta Ta Ta Ta Ta Ta Ta Ta Ta Ta Ta Ta Ta Ta Ta Ta Ta Ta Ta Ta Ta Ta Ta Ta Ta Ta Ta Ta Ta Ta Ta Ta Ta Ta Ta Ta Ta Ta Ta", "substrate_atoms": 96, "positions_from_the_learned_potential_A": [[4.19, 5.24, 7.09], [0.81, 5.28, 7.1], [2.17, 1.76, 7.24], [5.54, 8.61, 7.37], [1.5, 14.32, 7.45], [4.84, 12.15, 7.52], [4.79, 15.66, 8.36], [2.59, 16.02, 8.4], [1.43, 10.85, 8.43], [2.5, 5.55, 8.5], [5.95, 10.47, 8.5], [5.85, 4.9, 8.51], [1.46, 12.94, 9.18], [1.34, 2.41, 9.22], [4.8, 13.6, 9.2], [5.87, 2.81, 9.28], [4.72, 7.97, 9.35], [2.52, 7.59, 9.39], [2.47, 4.09, 10.16], [5.81, 6.24, 10.28], [1.76, 0.55, 10.37], [5.15, 9.83, 10.49], [6.5, 13.31, 10.59], [3.11, 13.29, 10.61], [4.13, 2.71, 12.88], [0.73, 2.72, 12.9], [2.06, 6.24, 12.98], [5.47, 15.53, 13.16], [1.42, 9.82, 13.17], [4.75, 11.99, 13.33], [4.7, 8.47, 14.06], [2.5, 8.1, 14.12], [1.36, 13.26, 14.22], [2.43, 2.44, 14.29], [5.88, 13.65, 14.3], [5.77, 3.1, 14.32], [1.38, 11.16, 14.94], [1.26, 5.59, 14.96], [4.72, 10.5, 14.97], [5.79, 5.2, 15.04], [4.64, 0.04, 15.14], [2.45, 0.41, 15.19], [2.4, 3.93, 15.92], [5.72, 1.76, 16.08], [1.68, 7.47, 16.1], [5.08, 14.3, 16.28], [6.42, 10.77, 16.36], [3.02, 10.77, 16.38], [4.04, 5.35, 18.61], [0.64, 5.34, 18.63], [1.98, 1.82, 18.71], [5.38, 8.65, 18.89], [1.33, 14.36, 18.9], [4.66, 12.19, 19.06], [4.61, 15.71, 19.79], [2.42, 16.08, 19.85], [1.27, 10.92, 19.95], [2.34, 5.62, 20.02], [5.8, 10.52, 20.03], [5.68, 4.96, 20.05], [1.29, 13.01, 20.67], [1.18, 2.46, 20.69], [4.63, 13.68, 20.7], [5.7, 2.86, 20.77], [4.56, 8.02, 20.87], [2.36, 7.65, 20.92], [2.31, 4.13, 21.65], [5.64, 6.3, 21.81], [1.59, 0.59, 21.83], [5.0, 9.88, 22.01], [6.33, 13.4, 22.09], [2.93, 13.41, 22.11], [4.07, 2.75, 25.3], [0.78, 3.61, 25.56], [1.37, 6.72, 24.54], [4.88, 14.76, 25.09], [1.57, 9.93, 23.28], [4.32, 11.4, 25.11], [4.52, 8.12, 24.71], [2.38, 8.66, 25.03], [0.94, 12.62, 25.7], [2.43, 2.36, 26.8], [5.4, 12.93, 26.31], [5.53, 3.63, 26.77], [0.7, 10.47, 25.22], [1.07, 5.84, 26.55], [5.28, 9.62, 26.18], [5.49, 5.95, 26.7], [4.13, 15.6, 26.96], [2.01, 0.09, 26.52], [3.37, 4.64, 28.47], [0.0, 1.49, 28.47], [3.3, 7.91, 28.25], [0.08, 14.41, 28.38], [0.06, 11.1, 28.39], [3.33, 11.2, 28.28], [5.06, 12.75, 38.99], [0.02, 11.13, 37.54], [5.06, 12.75, 35.87], [0.03, 11.14, 34.2], [5.05, 12.73, 32.56], [0.01, 11.14, 30.96], [5.05, 12.79, 29.11], [5.06, 9.52, 38.99], [0.02, 7.91, 37.54], [5.06, 9.52, 35.87], [0.03, 7.91, 34.2], [5.06, 9.52, 32.54], [0.0, 7.91, 30.78], [5.04, 9.5, 29.08], [5.06, 6.3, 38.99], [0.02, 4.69, 37.54], [5.06, 6.3, 35.87], [0.03, 4.69, 34.2], [5.07, 6.33, 32.56], [0.02, 4.71, 30.85], [5.05, 6.32, 29.17], [5.06, 3.08, 38.99], [0.02, 1.46, 37.54], [5.06, 3.08, 35.87], [0.03, 1.47, 34.2], [5.07, 3.09, 32.58], [0.07, 1.44, 31.05], [5.1, 3.08, 29.37], [5.06, 15.97, 38.99], [0.02, 14.36, 37.54], [5.06, 15.97, 35.87], [0.03, 14.36, 34.2], [5.06, 15.96, 32.57], [0.05, 14.36, 30.99], [5.09, 15.97, 29.33], [1.7, 12.75, 38.99], [3.38, 11.13, 37.54], [1.71, 12.75, 35.87], [3.39, 11.14, 34.2], [1.72, 12.74, 32.54], [3.39, 11.11, 30.91], [1.7, 12.76, 29.27], [1.7, 9.52, 38.99], [3.38, 7.91, 37.54], [1.71, 9.52, 35.87], [3.39, 7.91, 34.2], [1.7, 9.52, 32.53], [3.38, 7.9, 30.91], [1.72, 9.51, 29.27], [1.7, 6.3, 38.99], [3.38, 4.69, 37.54], [1.71, 6.3, 35.87], [3.39, 4.69, 34.2], [1.68, 6.32, 32.56], [3.38, 4.73, 31.03], [1.68, 6.28, 29.21], [1.7, 3.08, 38.99], [3.38, 1.46, 37.54], [1.71, 3.08, 35.87], [3.39, 1.47, 34.2], [1.71, 3.08, 32.58], [3.38, 1.46, 30.89], [1.74, 3.04, 29.33], [1.7, 15.97, 38.99], [3.38, 14.36, 37.54], [1.71, 15.97, 35.87], [3.39, 14.36, 34.2], [1.73, 15.95, 32.58], [3.39, 14.34, 30.85], [1.77, 15.98, 29.2]], "relaxed_positions_A": [[4.19, 5.24, 7.09], [0.81, 5.28, 7.1], [2.17, 1.76, 7.24], [5.54, 8.61, 7.37], [1.5, 14.32, 7.45], [4.84, 12.15, 7.52], [4.79, 15.66, 8.36], [2.59, 16.02, 8.4], [1.43, 10.85, 8.43], [2.5, 5.55, 8.5], [5.95, 10.47, 8.5], [5.85, 4.9, 8.51], [1.46, 12.94, 9.18], [1.34, 2.41, 9.22], [4.8, 13.6, 9.2], [5.87, 2.81, 9.28], [4.72, 7.97, 9.35], [2.52, 7.59, 9.39], [2.47, 4.09, 10.16], [5.81, 6.24, 10.28], [1.76, 0.55, 10.37], [5.15, 9.83, 10.49], [6.5, 13.31, 10.59], [3.11, 13.29, 10.61], [4.13, 2.71, 12.88], [0.73, 2.72, 12.9], [2.06, 6.24, 12.98], [5.47, 15.53, 13.16], [1.42, 9.82, 13.17], [4.75, 11.99, 13.33], [4.7, 8.47, 14.06], [2.5, 8.1, 14.12], [1.36, 13.26, 14.22], [2.43, 2.44, 14.29], [5.88, 13.65, 14.3], [5.77, 3.1, 14.32], [1.38, 11.16, 14.94], [1.26, 5.59, 14.96], [4.72, 10.5, 14.97], [5.79, 5.2, 15.04], [4.64, 0.04, 15.14], [2.45, 0.41, 15.19], [2.4, 3.93, 15.92], [5.72, 1.76, 16.08], [1.68, 7.47, 16.1], [5.08, 14.3, 16.28], [6.42, 10.77, 16.36], [3.02, 10.77, 16.38], [4.04, 5.35, 18.61], [0.64, 5.34, 18.63], [1.98, 1.82, 18.71], [5.38, 8.65, 18.89], [1.33, 14.36, 18.9], [4.66, 12.19, 19.06], [4.61, 15.71, 19.79], [2.42, 16.08, 19.85], [1.27, 10.92, 19.95], [2.34, 5.62, 20.02], [5.8, 10.52, 20.03], [5.68, 4.96, 20.05], [1.29, 13.01, 20.67], [1.18, 2.46, 20.69], [4.63, 13.68, 20.7], [5.7, 2.86, 20.77], [4.56, 8.02, 20.87], [2.36, 7.65, 20.92], [2.31, 4.13, 21.65], [5.64, 6.3, 21.81], [1.59, 0.59, 21.83], [5.0, 9.88, 22.01], [6.33, 13.4, 22.09], [2.93, 13.41, 22.11], [4.18, 2.22, 25.52], [0.79, 3.59, 25.53], [1.32, 6.72, 24.5], [5.05, 14.87, 25.05], [1.53, 9.99, 23.28], [4.31, 11.49, 25.08], [4.47, 8.18, 24.69], [2.33, 8.68, 24.98], [0.97, 12.66, 25.79], [2.25, 2.29, 26.85], [5.39, 13.01, 26.31], [5.58, 3.58, 26.85], [0.7, 10.5, 25.27], [0.99, 5.9, 26.53], [5.23, 9.7, 26.17], [5.38, 5.87, 26.59], [4.33, 16.11, 26.72], [2.0, 0.01, 26.56], [3.35, 4.6, 28.47], [0.01, 1.49, 28.49], [3.32, 7.89, 28.26], [0.06, 14.39, 28.43], [0.05, 11.08, 28.41], [3.34, 11.2, 28.28], [5.07, 12.73, 39.01], [0.04, 11.12, 37.57], [5.08, 12.73, 35.9], [0.04, 11.12, 34.22], [5.07, 12.72, 32.56], [0.02, 11.11, 30.98], [5.06, 12.77, 29.13], [5.07, 9.51, 39.01], [0.04, 7.9, 37.57], [5.08, 9.51, 35.9], [0.04, 7.9, 34.22], [5.06, 9.51, 32.54], [0.01, 7.9, 30.81], [5.04, 9.49, 29.09], [5.07, 6.29, 39.01], [0.04, 4.67, 37.57], [5.08, 6.29, 35.9], [0.04, 4.68, 34.22], [5.08, 6.32, 32.55], [0.03, 4.72, 30.87], [5.1, 6.3, 29.12], [5.07, 3.06, 39.01], [0.04, 1.45, 37.57], [5.08, 3.06, 35.9], [0.04, 1.45, 34.22], [5.08, 3.08, 32.58], [0.06, 1.43, 31.05], [5.09, 3.07, 29.41], [5.07, 15.96, 39.01], [0.04, 14.34, 37.57], [5.08, 15.96, 35.9], [0.04, 14.35, 34.22], [5.07, 15.94, 32.58], [0.05, 14.34, 31.01], [5.1, 15.97, 29.32], [1.71, 12.73, 39.01], [3.39, 11.12, 37.57], [1.72, 12.73, 35.9], [3.4, 11.12, 34.22], [1.72, 12.72, 32.56], [3.4, 11.12, 30.93], [1.7, 12.75, 29.26], [1.71, 9.51, 39.01], [3.39, 7.9, 37.57], [1.72, 9.51, 35.9], [3.4, 7.9, 34.22], [1.72, 9.51, 32.54], [3.39, 7.89, 30.92], [1.72, 9.5, 29.27], [1.71, 6.29, 39.01], [3.39, 4.67, 37.57], [1.72, 6.29, 35.9], [3.4, 4.68, 34.22], [1.7, 6.31, 32.55], [3.4, 4.71, 31.02], [1.68, 6.28, 29.21], [1.71, 3.06, 39.01], [3.39, 1.45, 37.57], [1.72, 3.06, 35.9], [3.4, 1.45, 34.22], [1.72, 3.07, 32.57], [3.4, 1.42, 30.91], [1.73, 3.03, 29.39], [1.71, 15.96, 39.01], [3.39, 14.34, 37.57], [1.72, 15.96, 35.9], [3.4, 14.35, 34.22], [1.73, 15.94, 32.59], [3.4, 14.34, 30.86], [1.83, 15.95, 29.18]], "largest_force_eV_per_A": 0.052}, "notes_on_the_results": {"warnings": ["The joined cell has rearranged, moving an atom of S in GeS₂ by 2.0 Å, and another search could end elsewhere.", "The crystals have begun to react or mix, and the values include that. These atoms have lost at least half of their shortest bonds to their own crystal, and are bonded to the other: 1 Ge of GeS₂ (from S to Ta) and 6 S of GeS₂ (from Ge to Ta)."]}, "run_times": ["structure search with the learned potential PET-MAD and D3 (166 atoms): 420 s on 16 vCPUs (AMD EPYC).", "r²SCAN+rVV10 potentials and edges of a bulk crystal in our DFT code (48 atoms): 17 s on 16 vCPUs (AMD EPYC).", "HSE06 band edges of a bulk crystal in our DFT code (48 atoms): 70 s on 60 vCPUs (Intel Xeon).", "r²SCAN+rVV10 relaxation of a slab in our DFT code, 3 runs (70 to 166 atoms): 52 to 1,738 s each on 16 vCPUs (AMD EPYC).", "r²SCAN+rVV10 single point of a slab in our DFT code (166 atoms): 377 s on 60 vCPUs (Intel Xeon).", "r²SCAN+rVV10 single point of a slab in our DFT code, 2 runs (70 to 96 atoms): 23 to 59 s each on 16 vCPUs (AMD EPYC)."]}